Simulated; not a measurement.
{"reaction": "Hf(N(CH3)2)4 + CH3OH → Hf(N(CH3)2)3(CH3O) + HN(CH3)2", "what": "Protolysis in the gas: the CH3O of CH3OH takes the place of N(CH3)2 on Hf, and that leaves with its H.", "about": "One reaction of two uncharged molecules in the gas. The first is a precursor for atomic layer or chemical vapour deposition, a fragment of one or the product of its earlier exchanges, and the other a co-reactant, etchant, by-product or radical that it may meet. Such reactions run where doses overlap, and are only analogues of those on a surface. The reaction was listed by rule, so the same pair may react faster in another way, and its molecules may never have been made. Each is taken as a monomer, though some, such as BH3 and many of Al's, dimerise. Formulas show which atoms are joined, and no multiple bonds.", "method": {"program": "PySCF 2.15.1, in Gaussian basis sets with density fitting. Elements beyond Kr have scalar-relativistic core potentials, and lighter ones no relativity.", "search": "The learned potential OrbMol-v2 searched each molecule's shapes, conformers and spins. It sought the path from random guesses with the bonds half made, and by drawing the free molecules together, and followed each saddle down on both sides. Isomers of one complex are taken to interconvert freely.", "structures": "The lowest few forms of each molecule and the lowest path's saddles were relaxed in ωB97X-D3(BJ), in def2-TZVP with def2-SVP on C and H. So were that path's intermediates, and the reactants' complex and the deepest one where the potential binds them by over 34 kJ/mol, in one whole spin. That functional also gave the harmonic vibrations (by finite differences), the dipoles, the Mayer bond orders and the Hirshfeld charges, whose free atoms are spherical, spin-restricted Hartree–Fock ones.", "energies": "Single points on those structures in def2-TZVPD, with no counterpoise correction. ωB97M-V is the main method, and each molecule has the spin that is lowest in it. Open shells are unrestricted, and so is a singlet saddle, pair's complex or molecule with a partly filled d shell, where ωB97X-D3(BJ) finds that lower. Those states were tested for stability only in that functional, from which the others start. The d⁰ molecules of Cr, Ru and Os were tested too, unless a doubt says otherwise, but are taken as open shells only where all four functionals prefer that by 8 kJ/mol or more, since exact exchange favours it. Other singlet molecules are restricted and untested. r²SCAN has no exact exchange, and usually puts barriers too low. Spin–orbit coupling is left out, but for the levels of free O, OH and halogen atoms, which are from separate first-order PBE0 runs in our DFT code.", "thermal_terms": "Ideal gases at 1 bar, of rigid rotors with unscaled harmonic vibrations, each in one conformer. The entropy of modes under about 100 cm⁻¹ is damped by Grimme's formula. All the methods share these terms.", "rates": "Transition-state theory from the free reactants over each saddle, with Eckart's tunnelling. That is in series with their meeting, as hard spheres 5 Å across, and with the products' parting, by detailed balance with such a meeting (or for a single product, with its falling apart at kT/h). They're forward rates, in the limit of high pressure, with any complex in a steady state. An error of 10 kJ/mol changes one eightfold at 300 °C. The shared entropies' error can be tenfold too, and isn't in the spread."}, "known_errors": ["Against measurements on small molecules, ωB97M-V missed three of our five marks. Its reaction enthalpies are off by 7 kJ/mol on average (8%) in 27 cases with no transition metal, which passed, and by 20 (24%) in 14 with one, which missed. Its 16 rates of abstraction are off threefold on average, which passed. Its 12 other rates are off twentyfold, and their changes between like cases by 106%, which missed. The worst are its only two of transition metals: Ti(NMe2)4 with NH3 is ten million times too slow, for no known reason, and Fe(CO)4 with H2, which changes spin, 20,000 times too fast. Its 20 activation energies are off by 7 kJ/mol (42%), which missed. In that order CCSD(T), which lacks that Ti case, is off by 6%, 16%, elevenfold, eightfold and 21%. Four more cases have no calculated rate. Nearly all the rates are of silanes and germanes, and none is of Mo, W, Ru, Rh or Ir, nor of an exchange between centres, a silylation, an addition to an oxo or a transfer of O.", "In 47 random cases with a rate, most of them small, a separate search from other random starts gave one over ten times higher in 1 (2%), by 300,000 times, and over ten times lower in 2.", "DFT refines only the potential's lowest saddle for a stage, unless that fails. "], "molecules": {"Hf(N(CH3)2)4": {"spin": "singlet", "reacting_bonds": ["Hf–N 2.05 Å, order 1.04"], "charges_e": ["Hf +0.70"], "dipole_D": 0.01, "symmetry_number": 2}, "CH3OH": {"spin": "singlet", "reacting_bonds": ["H–O 0.96 Å, order 0.98"], "dipole_D": 1.78, "symmetry_number": 1}, "Hf(N(CH3)2)3(CH3O)": {"spin": "singlet", "reacting_bonds": ["Hf–O 1.95 Å, order 1.00"], "charges_e": ["Hf +0.73"], "dipole_D": 0.39, "symmetry_number": 3}, "HN(CH3)2": {"spin": "singlet", "reacting_bonds": ["H–N 1.01 Å, order 0.98"], "dipole_D": 1.07, "symmetry_number": 1}}, "reaction_enthalpy_at_298_K_kJ_mol": {"ωB97M-V": -71.7, "PW6B95-D3(BJ)": -71.2, "PBE0-D3(BJ)": -67.7, "r²SCAN-D4": -73.2, "range": "5.5 kJ/mol, 8% of their mean size", "signs": "agree"}, "of_which_zero_point_kJ_mol": 3.7, "reaction_entropy_at_298_K_J_mol_K": 15.0, "ωB97M-V_reaction_free_energy_at_1_bar_kJ_mol": {"100 °C": -77.1, "200 °C": -78.3, "300 °C": -79.3, "400 °C": -80.3}, "paths": [{"whole_spin": "singlet", "tries": 224, "path": "The lowest found. A lower one may exist.", "stages": [{"saddle_between": "the reactants' complex and the products' complex, by descents on the potential, whose saddle is like this one", "imaginary_mode_cm-1": "255i", "enthalpy_over_the_free_reactants_at_298_K_kJ_mol": {"ωB97M-V": -42.3, "PW6B95-D3(BJ)": -36.8, "PBE0-D3(BJ)": -41.6, "r²SCAN-D4": -46.8, "range": "10.0 kJ/mol, 24% of their mean size", "signs": "agree"}, "of_which_zero_point_kJ_mol": 1.3, "entropy_at_298_K_J_mol_K": -179.1, "parting": ["Hf–N 2.21 Å, order 0.69", "H–O 1.07 Å, order 0.67"], "forming": ["Hf–O 2.31 Å, order 0.41", "H–N 1.51 Å, order 0.23"], "charge_on_the_first_reactants_atoms_e": -0.04, "structure_Å": "Hf 0.00 0.00 0.00; C -0.14 0.87 2.99; H -1.13 0.40 2.83; H 0.36 0.34 3.82; H -0.31 1.91 3.32; N 0.64 0.82 1.77; C 1.95 1.41 1.94; H 2.54 0.89 2.71; H 1.89 2.48 2.24; H 2.52 1.38 1.00; C -2.23 2.11 -0.40; H -2.14 3.12 -0.85; H -3.29 1.81 -0.47; H -1.98 2.20 0.68; N -1.35 1.15 -1.03; C -1.63 0.96 -2.43; H -0.95 0.21 -2.87; H -2.66 0.61 -2.61; H -1.49 1.90 -3.02; C 2.40 -2.09 -0.11; H 2.02 -2.89 0.56; H 2.88 -1.33 0.53; H 3.19 -2.54 -0.74; N 1.35 -1.49 -0.92; C 0.68 -2.48 -1.76; H -0.12 -2.00 -2.34; H 0.22 -3.29 -1.16; H 1.38 -2.95 -2.48; C -2.76 -1.57 0.37; H -3.10 -0.79 -0.33; H -2.93 -2.56 -0.10; H -3.41 -1.53 1.27; N -1.37 -1.36 0.71; C -0.88 -2.35 1.64; H 0.17 -2.14 1.92; H -0.91 -3.38 1.23; H -1.46 -2.35 2.59; C 1.72 1.77 -2.43; H 1.05 2.62 -2.22; H 2.74 2.14 -2.59; H 1.37 1.28 -3.35; O 1.68 0.88 -1.33; H 1.80 -0.18 -1.50"}], "lowest_complexes_found": [{"what": "the products' complex", "enthalpy_over_the_free_reactants_at_298_K_kJ_mol": {"ωB97M-V": -141.4, "PW6B95-D3(BJ)": -134.4, "PBE0-D3(BJ)": -129.5, "r²SCAN-D4": -135.9, "range": "11.9 kJ/mol, 9% of their mean size", "signs": "agree"}, "entropy_at_298_K_J_mol_K": -170.4, "parting": ["Hf–N 2.49 Å, order 0.28", "H–O 2.79 Å, order 0.00"], "forming": ["Hf–O 1.99 Å, order 0.96", "H–N 1.02 Å, order 0.95"], "charge_on_the_first_reactants_atoms_e": 0.13}, {"what": "the reactants' complex", "enthalpy_over_the_free_reactants_at_298_K_kJ_mol": {"ωB97M-V": -48.8, "PW6B95-D3(BJ)": -42.3, "PBE0-D3(BJ)": -39.4, "r²SCAN-D4": -44.3, "range": "9.4 kJ/mol, 22% of their mean size", "signs": "agree"}, "entropy_at_298_K_J_mol_K": -164.3, "parting": ["Hf–N 2.08 Å, order 0.96", "H–O 0.97 Å, order 0.93"], "forming": ["Hf–O 2.44 Å, order 0.25", "H–N 2.57 Å, order 0.00"], "charge_on_the_first_reactants_atoms_e": -0.2}]}], "rates": {"°C": [100, 200, 300, 400], "log10_rate_constant_cm3_per_molecule_and_s": {"ωB97M-V": [-10.0, -10.9, -11.5, -11.9], "PW6B95-D3(BJ)": [-10.6, -11.5, -12.0, -12.4], "PBE0-D3(BJ)": [-10.0, -11.0, -11.6, -12.0], "r²SCAN-D4": [-9.6, -10.4, -11.1, -11.6], "range": [1.0, 1.1, 0.9, 0.8]}, "ωB97M-V_log10_chance_per_collision": [-0.6, -1.6, -2.2, -2.7], "ωB97M-V_limited_at_300_°C_by": "a saddle", "ωB97M-V_tunnelling_factor_at_the_highest_saddle": [1.0, 1.0, 1.0, 1.0]}, "doubts": ["Some of these results are doubtful; see the notes after them."], "notes_on_the_results": {"doubts": ["Its highest saddle lies below the free reactants in electronic energy, where transition-state theory overstates the rate. No barrier was sought on the way into the complex before it."]}, "run_times": ["search over shapes, conformers and spins, with the learned potential OrbMol-v2, 2 runs (33 to 37 atoms): 143 to 169 s each on 16 vCPUs (AMD EPYC).", "ωB97X-D3(BJ) relaxations and vibrations, and single points in four functionals, in PySCF, 2 runs (33 to 37 atoms): 4,347 to 4,979 s each on 16 vCPUs (AMD EPYC, Intel Xeon).", "search over shapes, conformers and spins, with the learned potential OrbMol-v2, 2 runs (6 to 10 atoms): 12 to 25 s each on 4 vCPUs (AMD EPYC).", "ωB97X-D3(BJ) relaxations and vibrations, and single points in four functionals, in PySCF, 2 runs (6 to 10 atoms): 31 to 95 s each on 4 vCPUs (AMD EPYC).", "search for a reaction's path, with the learned potential OrbMol-v2 (43 atoms): 3,198 s on 16 vCPUs (AMD EPYC).", "ωB97X-D3(BJ) saddle search and vibrations, and single points in four functionals, in PySCF (43 atoms): 6,488 s on 32 vCPUs (AMD EPYC).", "ωB97X-D3(BJ) relaxation of a complex, its vibrations, and single points in four functionals, in PySCF, 2 runs (43 atoms): 4,316 to 6,473 s each on 32 vCPUs (AMD EPYC).", "search for a reaction's path, with the learned potential OrbMol-v2 (43 atoms): 2,431 s on 32 vCPUs (AMD EPYC)."]}